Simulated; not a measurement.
{"material": "P6/mmm NbB₂(11-20) on Cmcm La₃TaO₇(110)", "family": "metals on semiconductors and insulators", "design": {"substrate": "La3TaO7", "film": "NbB2", "fit": 1}, "method": "One abrupt interface between two stoichiometric slabs in vacuum, at 0 K, with the film strained to the substrate. Indices are on the axes of each space group's standard setting. Each crystal was relaxed beforehand in r²SCAN+rVV10 in VASP. The learned potential PET-MAD ranked its faces and endings, and with D3 chose the arrangement, and but for magnetic metals and some other magnets set the film's thinning and inner displacements and each slab's far face, which DFT holds as they are. r²SCAN+rVV10 in our DFT code (PAW, 480 eV, dipole correction) relaxed up to 6 Å on each side of the interface, and the same atoms of each slab alone, for up to three pairs of endings. The values are those of the pair with the highest work of separation less the cost of its two cuts, which is the potential's less what the bare slabs gain in DFT. Band edges are those of the unstrained bulk crystals in HSE06, plus any spin–orbit shift from r²SCAN in VASP, lined up by the atoms' potentials in each slab's middle, and followed to the interface along any field there.", "check_against_measurements": {"summary": "The barriers were compared with published measurements on 249 pairs, whatever face was measured and with a pair's two barriers related by its measured gap, and were 0.45 eV off for electrons and 0.53 for holes (root mean square), with the largest misses on wide gaps. Their differences between two substrates under one metal beat predicting none, though for electrons only narrowly without the gaps of over 5 eV, but those between two metals on one substrate didn't: they were 0.44 eV off against 0.38, though 70% of those measured at 0.2 eV or more had the right sign. The works were compared with those of 62 pairs, mostly from liquid drops on ceramics or glass and then raised by 28% (the median by which the solid metals' calculated surface energies exceed their liquids' measured surface tensions), and were 0.76 J/m² too high on average, most of all on nitrides, SiC and diamond, and their differences were worse than predicting none (1.04 against 0.54 J/m²). The dipole is unchecked. Where two metals' barriers were calculated to differ by 0.65 eV or more, the measured difference was typically a third of that, so a ranking of metals is the calculation's, and may not hold in real contacts. The 25 electron barriers that were calculated at 0.6 eV or less, with 1.5 eV or more for holes, were 0.5 eV too low on average. About a fifth of the library was added after this comparison: most of its magnets, ordered alloys and semimetals, every crystal of over 24 atoms, and those with Pr, Nd or a noble gas. Eleven electron barriers with those metals, seven of them Cr's, were then 0.77 eV off, or 0.43 without Cr on BN, which was 2.2 eV too low. Three more were stopped unfinished.", "properties": {"electron barrier": {"bar": "missed, with an error in a change of substrate of 0.63 eV, against a bar of 0.40 and 1.31 for predicting no change", "least_change_taken_as_resolved": "0.65 eV"}, "hole barrier": {"bar": "missed, with an error in a change of substrate of 0.80 eV, against a bar of 0.40 and 1.71 for predicting no change", "least_change_taken_as_resolved": "0.8 eV"}}, "failed": {"a barrier's change between two metals on one substrate": "an error of 0.44 eV, against a bar of 0.40 and 0.38 for predicting no change", "work of separation": "an error in a change of 1.04 J/m², against a bar of 0.45 and 0.54 for predicting no change"}}, "known_limit": "Against measurements of liquid metals on crystals with a gap, this method's works of separation did worse than predicting no change. They are those of ideal, clean faces, and can be many times the measured ones, above all on diamond, SiC and nitrides.", "warnings": ["Nothing tests how far the two crystals would react in time, or whether this interface could be grown. Other faces, endings or oxygen contents can give very different values."], "caution": "Some of these results are doubtful; see the notes after them.", "substrate": {"formula": "La3TaO7", "space_group": "Cmcm", "lattice_lengths_A": [11.17, 7.529, 7.749], "face": "(110)", "cells_in_the_ending": 1, "outer_planes_before_relaxing": "O, La at 0.7 Å, La at 1.1 Å, O₃ at 1.8 Å (the cut goes through a plane of La₂, and leaves it partly filled, with La)", "on_the_relaxed_bare_face": "each element's outermost atom lies at a depth of 0.0 Å for O, 1.0 Å for La and 3.9 Å for Ta", "hse06_gap_eV": 4.93, "r2scan_rvv10_gap_without_spin_orbit_coupling_eV": 3.94, "spin_orbit_coupling_included": true, "bare_ionisation_energy_eV": 5.67, "bare_electron_affinity_eV": 0.74}, "film": {"formula": "NbB2", "space_group": "P6/mmm", "lattice_lengths_A": [3.098, 3.098, 3.32], "face": "(11-20)", "cells_in_the_ending": 1, "outer_planes_before_relaxing": "NbB₂, NbB₂ at 1.5 Å", "on_the_relaxed_bare_face": "each element's outermost atom lies at a depth of 0.0 Å for B and 0.1 Å for Nb", "note": "The lattice lengths are the unstrained crystal's, and the bare levels the strained film's.", "bare_work_function_eV": 4.71}, "fit": "6 cells of NbB₂(11-20) on 2 of La₃TaO₇(110), with [0001] along [1-10], in 104.4 Å² and 276 atoms; the film is strained by +1.5% and −3.7% in the plane and +0.4% along its normal", "values": {"electron_barrier_eV": 1.91, "hole_barrier_eV": 3.02, "work_of_separation_J_per_m2": 1.6, "shortest_distance_across_A": 1.84, "interface_dipole_eV": 2.05}, "standard_errors": {}, "definitions": {"electron_barrier_eV": "The substrate's conduction edge less the Fermi level.", "hole_barrier_eV": "The Fermi level less the substrate's valence edge.", "work_of_separation_J_per_m2": "The energy to part the interface into two relaxed slabs, with the film still strained.", "shortest_distance_across_A": "The shortest distance between an atom of the substrate and one of the film.", "interface_dipole_eV": "How far joining raises the film's levels against the substrate's, from where a common vacuum level puts them."}, "search": ["the learned potential PET-MAD, with D3's dispersion, relaxed 30 placings of 3 pairs of endings, and has a work of separation of 1.61 J/m² for this one", "La₃TaO₇ ends, before relaxing and in one cell of its face, in O, La at 0.7 Å, La at 1.1 Å, O₃ at 1.8 Å (the cut goes through a plane of La₂, and leaves it partly filled, with La)", "NbB₂ ends, before relaxing and in one cell of its face, in NbB₂, NbB₂ at 1.5 Å"], "other_endings": ["in the same DFT with La₃TaO₇ ending in La, LaO at 0.6 Å, O₃ at 1.1 Å, LaO₃ at 2.8 Å (the cut goes through a plane of La₂, and leaves it partly filled, with La), which ranks 0.15 J/m² behind: electron barrier 1.61 eV, hole barrier 3.32 eV, dipole +3.40 eV and work of separation 1.55 J/m², with a bare ionisation energy of 4.62 eV for La₃TaO₇ and Nb–O nearest across (its joined cell's furthest atom, of La, moved 2.27 Å; less sure, for a rearranged joined cell, a rearranged bare slab and the start of a reaction or of mixing)", "in the same DFT with La₃TaO₇ ending in O, La at 0.5 Å, La at 1.0 Å, O at 1.6 Å (the cut goes through a plane of O₃, and leaves it partly filled, with O), which ranks 0.50 J/m² behind: electron barrier 1.82 eV, hole barrier 3.11 eV, dipole +2.50 eV and work of separation 1.24 J/m², with a bare ionisation energy of 5.32 eV for La₃TaO₇ and B–O nearest across (its joined cell's furthest atom, of O, moved 0.78 Å)"], "bonding": "shortest distance across 1.84 Å (Nb–O, the film's atom first); contacts within 1.17 times their covalent radii and 0.7 Å of both atoms' shortest: Nb–O 2.9 per nm² at 1.84–1.93 Å, B–La 7.7 per nm² at 2.77–3.32 Å, Nb–La 1.0 per nm² at 3.29 Å", "structure": {"cell_A": [[6.735, 0.0, 0.0], [0.0, 15.498, 0.0], [0.0, 0.0, 46.08]], "symbols": "O La La O O O O O O La Ta Ta La O O O O O O O La La La La O O O O O O O La Ta Ta La O O O O O O O La La La La O O O O O O O La Ta Ta La O O O O O O La La O O La La O O O O O O La Ta Ta La O O O O O O O La La La La O O O O O O O La Ta Ta La O O O O O O O La La La La O O O O O O O La Ta Ta La O O O O O O La La O Nb B B Nb B B Nb B B Nb B B Nb B B Nb B B Nb B B Nb B B Nb B B Nb B B Nb B B Nb B B Nb B B Nb B B Nb B B Nb B B Nb B B Nb B B Nb B B Nb B B Nb B B Nb B B Nb B B Nb B B Nb B B Nb B B Nb B B Nb B B Nb B B Nb B B Nb B B Nb B B Nb B B Nb B B Nb B B Nb B B Nb B B Nb B B Nb B B Nb B B Nb B B Nb B B Nb B B Nb B B Nb B B Nb B B Nb B B Nb B B", "substrate_atoms": 132, "positions_from_the_learned_potential_A": [[2.3, 1.43, 6.78], [1.18, 0.0, 7.78], [4.01, 2.03, 8.04], [6.22, 1.35, 8.42], [3.65, 4.16, 8.93], [3.35, 7.59, 8.82], [2.6, 1.98, 10.25], [1.02, 4.25, 10.44], [1.03, 7.42, 10.28], [5.81, 5.77, 10.47], [2.97, 0.01, 10.72], [2.92, 3.9, 10.67], [6.65, 1.97, 10.73], [4.93, 3.63, 11.18], [4.89, 0.26, 11.12], [3.24, 5.85, 11.12], [2.67, 3.63, 12.65], [2.58, 0.29, 12.63], [6.13, 5.84, 12.68], [6.36, 1.94, 13.09], [1.69, 5.81, 13.28], [5.05, 0.0, 13.74], [5.05, 3.87, 13.74], [1.68, 1.94, 14.2], [3.74, 5.81, 14.39], [3.96, 1.94, 14.71], [0.8, 4.14, 14.93], [0.8, 7.48, 14.93], [0.15, 1.94, 16.46], [5.22, 4.14, 16.48], [5.22, 7.48, 16.48], [3.37, 5.81, 16.7], [0.42, 0.0, 16.86], [0.42, 3.87, 16.86], [4.22, 1.94, 17.03], [2.36, 3.61, 17.24], [2.36, 0.27, 17.24], [0.7, 5.81, 17.27], [0.05, 3.61, 18.8], [0.05, 0.27, 18.8], [3.62, 5.81, 19.01], [3.84, 1.94, 19.33], [5.9, 5.81, 19.53], [2.53, 0.0, 19.98], [2.53, 3.87, 19.98], [5.89, 1.94, 20.44], [1.1, 5.79, 20.81], [1.47, 1.92, 21.05], [4.88, 4.12, 20.98], [4.89, 7.51, 21.07], [4.31, 1.93, 22.43], [2.7, 4.18, 22.59], [2.63, 7.51, 22.46], [1.02, 5.8, 23.02], [4.65, 0.03, 22.99], [4.71, 3.86, 22.93], [1.86, 1.97, 23.29], [6.6, 3.5, 23.14], [6.47, 0.47, 23.52], [5.08, 5.75, 23.4], [4.14, 3.35, 24.69], [3.88, 0.48, 24.79], [2.24, 4.51, 26.5], [4.13, 5.64, 25.84], [5.33, 1.81, 26.1], [5.77, 4.13, 26.56], [2.3, 9.18, 6.78], [1.18, 7.75, 7.78], [4.01, 9.78, 8.04], [6.22, 9.1, 8.42], [3.65, 11.91, 8.93], [3.35, 15.34, 8.82], [2.6, 9.73, 10.25], [1.02, 12.0, 10.44], [1.03, 15.17, 10.28], [5.81, 13.52, 10.47], [2.97, 7.76, 10.72], [2.92, 11.65, 10.67], [6.65, 9.72, 10.73], [4.93, 11.38, 11.18], [4.89, 8.01, 11.12], [3.24, 13.6, 11.12], [2.67, 11.38, 12.65], [2.58, 8.04, 12.63], [6.13, 13.59, 12.68], [6.36, 9.69, 13.09], [1.69, 13.56, 13.28], [5.05, 7.75, 13.74], [5.05, 11.62, 13.74], [1.68, 9.69, 14.2], [3.74, 13.56, 14.39], [3.96, 9.69, 14.71], [0.8, 11.89, 14.93], [0.8, 15.23, 14.93], [0.15, 9.69, 16.46], [5.22, 11.89, 16.48], [5.22, 15.23, 16.48], [3.37, 13.56, 16.7], [0.42, 7.75, 16.86], [0.42, 11.62, 16.86], [4.22, 9.69, 17.03], [2.36, 11.36, 17.24], [2.36, 8.02, 17.24], [0.7, 13.56, 17.27], [0.05, 11.36, 18.8], [0.05, 8.02, 18.8], [3.62, 13.56, 19.01], [3.84, 9.69, 19.33], [5.9, 13.56, 19.53], [2.53, 7.75, 19.98], [2.53, 11.62, 19.98], [5.89, 9.69, 20.44], [1.19, 13.53, 20.67], [1.43, 9.73, 21.06], [5.03, 11.91, 21.18], [5.01, 15.22, 21.1], [4.33, 9.69, 22.76], [2.69, 11.84, 22.63], [2.65, 15.23, 22.58], [0.87, 13.59, 22.96], [4.64, 7.72, 23.05], [4.6, 11.63, 23.09], [1.72, 9.64, 23.28], [6.53, 11.29, 23.54], [6.54, 8.07, 23.32], [4.95, 13.64, 23.44], [4.26, 11.67, 25.02], [3.83, 7.72, 24.76], [1.39, 13.06, 25.13], [3.43, 13.79, 25.7], [6.42, 11.96, 26.08], [5.65, 14.2, 26.46], [5.68, 11.89, 39.24], [0.63, 13.62, 39.3], [0.63, 10.15, 39.3], [5.68, 9.3, 37.81], [0.63, 11.02, 37.78], [0.63, 12.75, 37.78], [5.68, 11.89, 36.22], [0.63, 13.61, 36.22], [0.63, 10.17, 36.22], [5.68, 9.31, 34.68], [0.63, 11.02, 34.68], [0.63, 12.75, 34.68], [5.68, 11.89, 33.12], [0.63, 13.61, 33.14], [0.63, 10.17, 33.13], [5.68, 9.31, 31.59], [0.63, 11.03, 31.59], [0.62, 12.75, 31.6], [5.68, 11.89, 30.01], [0.6, 13.61, 30.05], [0.63, 10.16, 30.04], [5.71, 14.45, 28.4], [0.64, 11.02, 28.52], [0.67, 12.73, 28.56], [5.68, 6.72, 39.24], [0.63, 8.46, 39.3], [0.63, 4.98, 39.3], [5.68, 4.14, 37.81], [0.63, 5.86, 37.78], [0.63, 7.58, 37.78], [5.68, 6.72, 36.22], [0.63, 8.44, 36.22], [0.63, 5.0, 36.22], [5.68, 4.14, 34.68], [0.63, 5.86, 34.68], [0.63, 7.59, 34.68], [5.68, 6.72, 33.13], [0.63, 8.44, 33.14], [0.63, 5.0, 33.14], [5.68, 4.14, 31.6], [0.63, 5.85, 31.61], [0.63, 7.58, 31.6], [5.69, 6.71, 30.04], [0.64, 8.44, 30.05], [0.64, 5.0, 30.06], [5.68, 9.29, 28.59], [0.63, 5.91, 28.58], [0.63, 7.58, 28.51], [5.68, 1.55, 39.24], [0.63, 3.29, 39.3], [0.63, 15.32, 39.3], [5.68, 14.47, 37.81], [0.63, 0.69, 37.78], [0.63, 2.42, 37.78], [5.68, 1.56, 36.22], [0.63, 3.28, 36.22], [0.63, 15.33, 36.22], [5.68, 14.47, 34.68], [0.63, 0.69, 34.68], [0.63, 2.42, 34.68], [5.68, 1.56, 33.12], [0.63, 3.27, 33.14], [0.63, 15.33, 33.13], [5.68, 14.47, 31.59], [0.62, 0.7, 31.59], [0.63, 2.42, 31.59], [5.68, 1.56, 30.01], [0.63, 3.28, 30.03], [0.6, 15.34, 30.04], [5.72, 4.16, 28.47], [0.62, 0.71, 28.48], [0.63, 2.39, 28.52], [2.31, 11.89, 39.24], [4.0, 13.62, 39.3], [4.0, 10.15, 39.3], [2.32, 9.3, 37.81], [4.0, 11.02, 37.78], [4.0, 12.75, 37.78], [2.31, 11.89, 36.22], [4.0, 13.61, 36.22], [4.0, 10.17, 36.22], [2.31, 9.31, 34.68], [4.0, 11.02, 34.68], [4.0, 12.75, 34.68], [2.32, 11.89, 33.12], [4.0, 13.61, 33.13], [4.0, 10.17, 33.14], [2.32, 9.3, 31.59], [4.0, 11.02, 31.59], [4.0, 12.75, 31.59], [2.33, 11.88, 30.03], [4.02, 13.61, 30.02], [4.0, 10.17, 30.03], [2.29, 14.47, 28.67], [4.02, 11.04, 28.48], [3.93, 12.73, 28.49], [2.31, 6.72, 39.24], [4.0, 8.46, 39.3], [4.0, 4.98, 39.3], [2.32, 4.14, 37.81], [4.0, 5.86, 37.78], [4.0, 7.58, 37.78], [2.31, 6.72, 36.22], [4.0, 8.44, 36.22], [4.0, 5.0, 36.22], [2.31, 4.14, 34.68], [4.0, 5.86, 34.68], [4.0, 7.59, 34.68], [2.32, 6.72, 33.12], [4.0, 8.44, 33.14], [4.0, 5.0, 33.14], [2.31, 4.14, 31.6], [4.0, 5.85, 31.6], [4.0, 7.58, 31.59], [2.31, 6.72, 30.02], [4.0, 8.43, 30.03], [3.99, 4.99, 30.04], [2.32, 9.29, 28.57], [4.01, 5.87, 28.56], [4.01, 7.56, 28.49], [2.31, 1.55, 39.24], [4.0, 3.29, 39.3], [4.0, 15.32, 39.3], [2.32, 14.47, 37.81], [4.0, 0.69, 37.78], [4.0, 2.42, 37.78], [2.31, 1.56, 36.22], [4.0, 3.28, 36.22], [4.0, 15.33, 36.22], [2.31, 14.47, 34.68], [4.0, 0.69, 34.68], [4.0, 2.42, 34.68], [2.32, 1.56, 33.12], [4.0, 3.27, 33.13], [4.0, 15.33, 33.13], [2.32, 14.48, 31.59], [4.0, 0.7, 31.58], [4.0, 2.42, 31.58], [2.31, 1.57, 30.0], [3.99, 3.28, 30.01], [4.03, 15.34, 30.01], [2.26, 4.2, 28.32], [3.97, 0.7, 28.45], [3.99, 2.4, 28.5]], "relaxed_positions_A": [[2.3, 1.43, 6.78], [1.18, 0.0, 7.78], [4.01, 2.03, 8.04], [6.22, 1.35, 8.42], [3.65, 4.16, 8.93], [3.35, 7.59, 8.82], [2.6, 1.98, 10.25], [1.02, 4.25, 10.44], [1.03, 7.42, 10.28], [5.81, 5.77, 10.47], [2.97, 0.01, 10.72], [2.92, 3.9, 10.67], [6.65, 1.97, 10.73], [4.93, 3.63, 11.18], [4.89, 0.26, 11.12], [3.24, 5.85, 11.12], [2.67, 3.63, 12.65], [2.58, 0.29, 12.63], [6.13, 5.84, 12.68], [6.36, 1.94, 13.09], [1.69, 5.81, 13.28], [5.05, 0.0, 13.74], [5.05, 3.87, 13.74], [1.68, 1.94, 14.2], [3.74, 5.81, 14.39], [3.96, 1.94, 14.71], [0.8, 4.14, 14.93], [0.8, 7.48, 14.93], [0.15, 1.94, 16.46], [5.22, 4.14, 16.48], [5.22, 7.48, 16.48], [3.37, 5.81, 16.7], [0.42, 0.0, 16.86], [0.42, 3.87, 16.86], [4.22, 1.94, 17.03], [2.36, 3.61, 17.24], [2.36, 0.27, 17.24], [0.7, 5.81, 17.27], [0.05, 3.61, 18.8], [0.05, 0.27, 18.8], [3.62, 5.81, 19.01], [3.84, 1.94, 19.33], [5.9, 5.81, 19.53], [2.53, 0.0, 19.98], [2.53, 3.87, 19.98], [5.89, 1.94, 20.44], [1.12, 5.8, 20.78], [1.46, 1.92, 21.07], [4.9, 4.13, 21.0], [4.89, 7.51, 21.07], [4.32, 1.94, 22.45], [2.69, 4.18, 22.58], [2.64, 7.51, 22.48], [1.01, 5.82, 23.0], [4.63, 0.03, 23.0], [4.69, 3.88, 22.94], [1.84, 1.98, 23.32], [6.57, 3.5, 23.25], [6.43, 0.5, 23.61], [5.08, 5.77, 23.43], [4.06, 3.38, 24.7], [3.83, 0.49, 24.8], [2.25, 4.51, 26.54], [4.13, 5.67, 25.88], [5.32, 1.87, 26.01], [5.76, 4.14, 26.59], [2.3, 9.18, 6.78], [1.18, 7.75, 7.78], [4.01, 9.78, 8.04], [6.22, 9.1, 8.42], [3.65, 11.91, 8.93], [3.35, 15.34, 8.82], [2.6, 9.73, 10.25], [1.02, 12.0, 10.44], [1.03, 15.17, 10.28], [5.81, 13.52, 10.47], [2.97, 7.76, 10.72], [2.92, 11.65, 10.67], [6.65, 9.72, 10.73], [4.93, 11.38, 11.18], [4.89, 8.01, 11.12], [3.24, 13.6, 11.12], [2.67, 11.38, 12.65], [2.58, 8.04, 12.63], [6.13, 13.59, 12.68], [6.36, 9.69, 13.09], [1.69, 13.56, 13.28], [5.05, 7.75, 13.74], [5.05, 11.62, 13.74], [1.68, 9.69, 14.2], [3.74, 13.56, 14.39], [3.96, 9.69, 14.71], [0.8, 11.89, 14.93], [0.8, 15.23, 14.93], [0.15, 9.69, 16.46], [5.22, 11.89, 16.48], [5.22, 15.23, 16.48], [3.37, 13.56, 16.7], [0.42, 7.75, 16.86], [0.42, 11.62, 16.86], [4.22, 9.69, 17.03], [2.36, 11.36, 17.24], [2.36, 8.02, 17.24], [0.7, 13.56, 17.27], [0.05, 11.36, 18.8], [0.05, 8.02, 18.8], [3.62, 13.56, 19.01], [3.84, 9.69, 19.33], [5.9, 13.56, 19.53], [2.53, 7.75, 19.98], [2.53, 11.62, 19.98], [5.89, 9.69, 20.44], [1.2, 13.54, 20.66], [1.44, 9.73, 21.06], [5.04, 11.91, 21.19], [5.02, 15.22, 21.12], [4.34, 9.7, 22.77], [2.69, 11.85, 22.66], [2.65, 15.23, 22.59], [0.84, 13.6, 22.96], [4.64, 7.73, 23.06], [4.6, 11.63, 23.09], [1.73, 9.62, 23.28], [6.53, 11.29, 23.55], [6.55, 8.06, 23.29], [4.96, 13.64, 23.45], [4.27, 11.69, 25.03], [3.86, 7.75, 24.78], [1.35, 13.11, 25.15], [3.41, 13.79, 25.71], [6.43, 11.91, 26.06], [5.63, 14.13, 26.54], [5.68, 11.83, 39.35], [0.63, 13.57, 39.41], [0.63, 10.09, 39.41], [5.68, 9.25, 37.92], [0.63, 10.97, 37.89], [0.63, 12.7, 37.89], [5.68, 11.83, 36.33], [0.63, 13.55, 36.33], [0.63, 10.11, 36.33], [5.68, 9.25, 34.79], [0.63, 10.97, 34.79], [0.63, 12.7, 34.79], [5.68, 11.83, 33.22], [0.63, 13.55, 33.23], [0.63, 10.11, 33.24], [5.69, 9.25, 31.66], [0.62, 10.97, 31.68], [0.62, 12.7, 31.68], [5.68, 11.84, 30.1], [0.6, 13.56, 30.13], [0.63, 10.11, 30.11], [5.7, 14.41, 28.45], [0.64, 10.98, 28.59], [0.67, 12.68, 28.62], [5.68, 6.66, 39.35], [0.63, 8.4, 39.41], [0.63, 4.93, 39.41], [5.68, 4.08, 37.92], [0.63, 5.8, 37.89], [0.63, 7.53, 37.89], [5.68, 6.67, 36.33], [0.63, 8.39, 36.33], [0.63, 4.95, 36.33], [5.68, 4.08, 34.79], [0.63, 5.8, 34.79], [0.63, 7.53, 34.79], [5.68, 6.66, 33.22], [0.63, 8.39, 33.24], [0.63, 4.95, 33.24], [5.68, 4.08, 31.71], [0.63, 5.8, 31.7], [0.63, 7.53, 31.68], [5.69, 6.65, 30.12], [0.64, 8.38, 30.12], [0.63, 4.93, 30.14], [5.69, 9.23, 28.68], [0.63, 5.84, 28.67], [0.63, 7.5, 28.56], [5.68, 1.5, 39.35], [0.63, 3.24, 39.41], [0.63, 15.26, 39.41], [5.68, 14.42, 37.92], [0.63, 0.64, 37.89], [0.63, 2.36, 37.89], [5.68, 1.5, 36.33], [0.63, 3.22, 36.33], [0.63, 15.28, 36.33], [5.68, 14.42, 34.79], [0.63, 0.64, 34.79], [0.63, 2.37, 34.79], [5.68, 1.51, 33.22], [0.63, 3.22, 33.24], [0.63, 15.28, 33.23], [5.68, 14.42, 31.69], [0.63, 0.64, 31.68], [0.62, 2.37, 31.68], [5.68, 1.51, 30.1], [0.63, 3.23, 30.12], [0.59, 15.29, 30.12], [5.72, 4.11, 28.51], [0.64, 0.66, 28.56], [0.63, 2.35, 28.59], [2.31, 11.83, 39.35], [4.0, 13.57, 39.41], [4.0, 10.09, 39.41], [2.31, 9.25, 37.92], [4.0, 10.97, 37.89], [4.0, 12.7, 37.89], [2.31, 11.83, 36.33], [4.0, 13.55, 36.33], [4.0, 10.11, 36.33], [2.31, 9.25, 34.79], [4.0, 10.97, 34.79], [4.0, 12.7, 34.79], [2.32, 11.84, 33.2], [3.99, 13.55, 33.23], [4.0, 10.11, 33.23], [2.31, 9.25, 31.67], [4.01, 10.97, 31.67], [4.0, 12.7, 31.68], [2.32, 11.82, 30.12], [4.02, 13.56, 30.1], [4.0, 10.11, 30.11], [2.3, 14.43, 28.74], [4.01, 10.98, 28.55], [3.93, 12.67, 28.58], [2.31, 6.66, 39.35], [4.0, 8.4, 39.41], [4.0, 4.93, 39.41], [2.31, 4.08, 37.92], [4.0, 5.8, 37.89], [4.0, 7.53, 37.89], [2.31, 6.67, 36.33], [4.0, 8.39, 36.33], [4.0, 4.95, 36.33], [2.31, 4.08, 34.79], [4.0, 5.8, 34.79], [4.0, 7.53, 34.79], [2.32, 6.66, 33.21], [4.0, 8.39, 33.24], [4.0, 4.95, 33.24], [2.32, 4.08, 31.69], [4.0, 5.8, 31.69], [4.0, 7.53, 31.68], [2.31, 6.65, 30.1], [3.99, 8.38, 30.12], [3.99, 4.93, 30.13], [2.32, 9.23, 28.66], [4.01, 5.82, 28.65], [4.0, 7.51, 28.58], [2.31, 1.5, 39.35], [4.0, 3.24, 39.41], [4.0, 15.26, 39.41], [2.31, 14.42, 37.92], [4.0, 0.64, 37.89], [4.0, 2.36, 37.89], [2.31, 1.5, 36.33], [4.0, 3.22, 36.33], [4.0, 15.28, 36.33], [2.31, 14.42, 34.79], [4.0, 0.64, 34.79], [4.0, 2.37, 34.79], [2.31, 1.5, 33.2], [4.0, 3.22, 33.23], [3.99, 15.28, 33.23], [2.31, 14.43, 31.65], [4.0, 0.64, 31.67], [4.0, 2.37, 31.67], [2.31, 1.51, 30.08], [3.99, 3.23, 30.1], [4.03, 15.28, 30.1], [2.26, 4.14, 28.35], [3.97, 0.66, 28.54], [4.0, 2.36, 28.58]], "largest_force_eV_per_A": 0.071}, "notes_on_the_results": {"warnings": ["La₃TaO₇'s bare levels, and so the dipole, are those of its partly filled plane, and may be far from a real surface's. So may the line-up, where the crystals hardly bond.", "The joined cell has rearranged, moving an atom of La in La₃TaO₇ by 2.5 Å, and another search could end elsewhere.", "The crystals have begun to react or mix, and the values include that. These atoms have lost at least half of their shortest bonds to their own crystal, and are bonded to the other: 1 O of La₃TaO₇ (from La to Nb)."]}, "run_times": ["structure search with the learned potential PET-MAD and D3 (276 atoms): 762 s on 16 vCPUs (AMD EPYC).", "r²SCAN+rVV10 potentials and edges of a bulk crystal in our DFT code (22 atoms): 7 s on 16 vCPUs (AMD EPYC).", "HSE06 band edges of a bulk crystal in our DFT code (22 atoms): 7 s on 60 vCPUs (AMD EPYC).", "r²SCAN+rVV10 relaxation of a slab in our DFT code, 7 runs (132 to 276 atoms): 261 to 3,014 s each on 16 vCPUs (AMD EPYC, Intel Xeon).", "r²SCAN+rVV10 single point of a slab in our DFT code, 3 runs (276 atoms): 298 to 327 s each on 60 vCPUs (AMD EPYC, Intel Xeon).", "r²SCAN+rVV10 single point of a slab in our DFT code, 4 runs (132 to 144 atoms): 99 to 209 s each on 16 vCPUs (AMD EPYC, Intel Xeon)."]}